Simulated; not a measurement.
{"material": "Pm-3m TmIn₃(110) on Pnma YScO₃(100)", "family": "metals on semiconductors and insulators", "design": {"substrate": "YScO3", "film": "TmIn3", "fit": 1}, "method": "One abrupt interface between two stoichiometric slabs in vacuum, at 0 K, with the film strained to the substrate. Indices are on the axes of each space group's standard setting. Each crystal was relaxed beforehand in r²SCAN+rVV10 in VASP. The learned potential PET-MAD ranked its faces and endings, and with D3 chose the arrangement, and but for magnetic metals and some other magnets set the film's thinning and inner displacements and each slab's far face, which DFT holds as they are. r²SCAN+rVV10 in our DFT code (PAW, 480 eV, dipole correction) relaxed up to 6 Å on each side of the interface, and the same atoms of each slab alone, for up to three pairs of endings. The values are those of the pair with the highest work of separation less the cost of its two cuts, which is the potential's less what the bare slabs gain in DFT. Band edges are those of the unstrained bulk crystals in HSE06, plus any spin–orbit shift from r²SCAN in VASP, lined up by the atoms' potentials in each slab's middle, and followed to the interface along any field there.", "check_against_measurements": {"summary": "The barriers were compared with published measurements on 249 pairs, whatever face was measured and with a pair's two barriers related by its measured gap, and were 0.45 eV off for electrons and 0.53 for holes (root mean square), with the largest misses on wide gaps. Their differences between two substrates under one metal beat predicting none, though for electrons only narrowly without the gaps of over 5 eV, but those between two metals on one substrate didn't: they were 0.44 eV off against 0.38, though 70% of those measured at 0.2 eV or more had the right sign. The works were compared with those of 62 pairs, mostly from liquid drops on ceramics or glass and then raised by 28% (the median by which the solid metals' calculated surface energies exceed their liquids' measured surface tensions), and were 0.76 J/m² too high on average, most of all on nitrides, SiC and diamond, and their differences were worse than predicting none (1.04 against 0.54 J/m²). The dipole is unchecked. Where two metals' barriers were calculated to differ by 0.65 eV or more, the measured difference was typically a third of that, so a ranking of metals is the calculation's, and may not hold in real contacts. The 25 electron barriers that were calculated at 0.6 eV or less, with 1.5 eV or more for holes, were 0.5 eV too low on average. About a fifth of the library was added after this comparison: most of its magnets, ordered alloys and semimetals, every crystal of over 24 atoms, and those with Pr, Nd or a noble gas. Eleven electron barriers with those metals, seven of them Cr's, were then 0.77 eV off, or 0.43 without Cr on BN, which was 2.2 eV too low. Three more were stopped unfinished.", "properties": {"electron barrier": {"bar": "missed, with an error in a change of substrate of 0.63 eV, against a bar of 0.40 and 1.31 for predicting no change", "least_change_taken_as_resolved": "0.65 eV"}, "hole barrier": {"bar": "missed, with an error in a change of substrate of 0.80 eV, against a bar of 0.40 and 1.71 for predicting no change", "least_change_taken_as_resolved": "0.8 eV"}}, "failed": {"a barrier's change between two metals on one substrate": "an error of 0.44 eV, against a bar of 0.40 and 0.38 for predicting no change", "work of separation": "an error in a change of 1.04 J/m², against a bar of 0.45 and 0.54 for predicting no change"}}, "known_limit": "Against measurements of liquid metals on crystals with a gap, this method's works of separation did worse than predicting no change. They are those of ideal, clean faces, and can be many times the measured ones, above all on diamond, SiC and nitrides. Where our DFT code holds a lanthanide's 4f shell in the core, it uses pslibrary's PAW files with an added f projector. That projector was set by agreement with VASP, so a repeat in VASP isn't wholly independent.", "warnings": ["The 4f electrons of Tm are held in the core, as for a trivalent atom, by pslibrary's PAW files with an added f projector that was set by agreement with VASP.", "Nothing tests how far the two crystals would react in time, or whether this interface could be grown. Other faces, endings or oxygen contents can give very different values."], "substrate": {"formula": "YScO3", "space_group": "Pnma", "lattice_lengths_A": [5.715, 7.888, 5.417], "face": "(100)", "cells_in_the_ending": 1, "outer_planes_before_relaxing": "O₂, YO at 0.8 Å, Sc₂ at 1.1 Å, YO at 1.4 Å", "on_the_relaxed_bare_face": "each element's outermost atom lies at a depth of 0.0 Å for O, 0.7 Å for Y and 0.9 Å for Sc", "hse06_gap_eV": 6.3, "r2scan_rvv10_gap_without_spin_orbit_coupling_eV": 5.03, "spin_orbit_coupling_included": true, "bare_ionisation_energy_eV": 7.09, "bare_electron_affinity_eV": 0.79}, "film": {"formula": "TmIn3", "space_group": "Pm-3m", "lattice_lengths_A": [4.554, 4.554, 4.554], "face": "(110)", "cells_in_the_ending": 1, "outer_planes_before_relaxing": "TmIn, In₂ at 1.6 Å", "on_the_relaxed_bare_face": "each element's outermost atom lies at a depth of 0.0 Å for In and 0.3 Å for Tm", "note": "The lattice lengths are the unstrained crystal's, and the bare levels the strained film's.", "bare_work_function_eV": 3.52}, "fit": "3 cells of TmIn₃(110) on 2 of YScO₃(100), with [1-11] along [010], in 85.5 Å² and 188 atoms; the film is strained by +0.0% and −2.9% in the plane and +1.5% along its normal", "values": {"electron_barrier_eV": 1.77, "hole_barrier_eV": 4.53, "work_of_separation_J_per_m2": 1.43, "shortest_distance_across_A": 2.14, "interface_dipole_eV": 0.96}, "standard_errors": {}, "definitions": {"electron_barrier_eV": "The substrate's conduction edge less the Fermi level.", "hole_barrier_eV": "The Fermi level less the substrate's valence edge.", "work_of_separation_J_per_m2": "The energy to part the interface into two relaxed slabs, with the film still strained.", "shortest_distance_across_A": "The shortest distance between an atom of the substrate and one of the film.", "interface_dipole_eV": "How far joining raises the film's levels against the substrate's, from where a common vacuum level puts them."}, "search": ["the learned potential PET-MAD, with D3's dispersion, relaxed 32 placings of 2 pairs of endings, and has a work of separation of 1.54 J/m² for this one", "YScO₃ ends, before relaxing and in one cell of its face, in O₂, YO at 0.8 Å, Sc₂ at 1.1 Å, YO at 1.4 Å", "TmIn₃ ends, before relaxing and in one cell of its face, in TmIn, In₂ at 1.6 Å", "the potential has no spin, and was given Y in place of Tm"], "other_endings": ["in the same DFT with TmIn₃ ending in In₂, TmIn at 1.6 Å, which ranks 0.42 J/m² behind: electron barrier 2.43 eV, hole barrier 3.88 eV, dipole +0.85 eV and work of separation 1.01 J/m², with a bare work function of 4.07 eV for TmIn₃ and In–O nearest across (its joined cell's furthest atom, of O, moved 0.50 Å)"], "bonding": "shortest distance across 2.14 Å (Tm–O, the film's atom first); contacts within 1.17 times their covalent radii and 0.7 Å of both atoms' shortest: Tm–O 5.9 per nm² at 2.14–2.62 Å, In–O 1.2 per nm² at 2.37 Å, In–Sc 3.5 per nm² at 3.20–3.64 Å, In–Y 2.3 per nm² at 3.21–3.75 Å", "structure": {"cell_A": [[0.0, 7.888, 0.0], [-10.834, 0.0, 0.0], [0.0, 0.0, 46.08]], "symbols": "O O Y O Sc Sc O Y O O O O Y O Sc Sc O Y O O O O Y O Sc Sc O Y O O O O Y O Sc Sc O Y O O O O Y O Sc Sc O Y O O O O Y O Sc Sc O Y O O O O Y O Sc Sc O Y O O O O Y O Sc Sc O Y O O O O Y O Sc Sc O Y O O O O Y O Sc Sc O Y O O O O Y O Sc Sc O Y O O O O Y O Sc Sc O Y O O O O Y O Sc Sc O Y O O O O Y O Sc Sc O Y O O In In Tm In In In Tm In In In Tm In In In Tm In In In Tm In In In Tm In In In Tm In In In Tm In In In Tm In In In Tm In In In Tm In In In Tm In", "substrate_atoms": 140, "positions_from_the_learned_potential_A": [[-1.98, 3.81, 6.92], [-1.98, 0.14, 6.92], [-2.62, 5.92, 7.59], [-4.84, 1.97, 7.37], [-5.59, 0.12, 7.78], [-5.59, 3.83, 7.78], [-0.51, 5.92, 7.93], [-2.76, 1.98, 7.93], [-3.84, 4.49, 8.88], [-3.84, 7.35, 8.88], [-1.02, 3.44, 9.52], [-1.02, 0.51, 9.52], [-5.27, 5.92, 10.19], [-3.43, 1.97, 10.2], [-2.74, 0.02, 10.56], [-2.74, 3.92, 10.56], [-2.03, 5.92, 10.81], [-0.11, 1.97, 10.95], [-4.37, 4.48, 11.71], [-4.37, 7.35, 11.71], [-1.68, 3.41, 12.32], [-1.68, 0.53, 12.32], [-2.81, 5.92, 13.05], [-4.71, 1.97, 13.09], [-5.42, 0.0, 13.42], [-5.42, 3.94, 13.42], [-0.7, 5.92, 13.74], [-2.61, 1.97, 13.78], [-3.73, 4.48, 14.52], [-3.73, 7.36, 14.52], [-1.03, 3.41, 15.17], [-1.03, 0.53, 15.17], [-5.31, 5.92, 15.91], [-3.41, 1.97, 15.95], [-2.71, 0.0, 16.28], [-2.71, 3.94, 16.28], [-2.01, 5.92, 16.6], [-0.1, 1.97, 16.64], [-4.39, 4.48, 17.38], [-4.39, 7.36, 17.38], [-1.68, 3.41, 18.03], [-1.68, 0.53, 18.03], [-2.81, 5.92, 18.77], [-4.71, 1.97, 18.81], [-5.42, 0.0, 19.13], [-5.42, 3.94, 19.13], [-0.7, 5.92, 19.46], [-2.61, 1.97, 19.5], [-3.73, 4.48, 20.23], [-3.73, 7.36, 20.23], [-1.04, 3.37, 20.88], [-1.01, 0.53, 20.92], [-5.31, 5.94, 21.58], [-3.39, 1.97, 21.7], [-2.7, 0.0, 21.98], [-2.71, 3.95, 21.92], [-2.0, 5.92, 22.24], [-0.17, 1.99, 22.36], [-4.41, 4.46, 23.02], [-4.36, 7.31, 23.13], [-1.62, 3.48, 23.72], [-1.62, 0.59, 23.76], [-2.75, 5.85, 24.37], [-4.71, 1.91, 24.49], [-5.32, 7.83, 24.88], [-5.4, 3.94, 24.72], [-0.69, 5.96, 25.11], [-2.66, 2.12, 25.1], [-3.59, 4.25, 25.65], [-3.69, 7.15, 25.92], [-7.4, 3.81, 6.92], [-7.4, 0.14, 6.92], [-8.04, 5.92, 7.59], [-10.26, 1.97, 7.37], [-0.17, 0.12, 7.78], [-0.17, 3.83, 7.78], [-5.92, 5.92, 7.93], [-8.18, 1.98, 7.93], [-9.26, 4.49, 8.88], [-9.26, 7.35, 8.88], [-6.43, 3.44, 9.52], [-6.43, 0.51, 9.52], [-10.69, 5.92, 10.19], [-8.84, 1.97, 10.2], [-8.16, 0.02, 10.56], [-8.16, 3.92, 10.56], [-7.45, 5.92, 10.81], [-5.53, 1.97, 10.95], [-9.79, 4.48, 11.71], [-9.79, 7.35, 11.71], [-7.1, 3.41, 12.32], [-7.1, 0.53, 12.32], [-8.23, 5.92, 13.05], [-10.13, 1.97, 13.09], [0.0, 0.0, 13.42], [0.0, 3.94, 13.42], [-6.12, 5.92, 13.74], [-8.02, 1.97, 13.78], [-9.15, 4.48, 14.52], [-9.15, 7.36, 14.52], [-6.44, 3.41, 15.17], [-6.44, 0.53, 15.17], [-10.73, 5.92, 15.91], [-8.83, 1.97, 15.95], [-8.13, 0.0, 16.28], [-8.13, 3.94, 16.28], [-7.42, 5.92, 16.6], [-5.52, 1.97, 16.64], [-9.81, 4.48, 17.38], [-9.81, 7.36, 17.38], [-7.1, 3.41, 18.03], [-7.1, 0.53, 18.03], [-8.23, 5.92, 18.77], [-10.13, 1.97, 18.81], [0.0, 0.0, 19.13], [0.0, 3.94, 19.13], [-6.12, 5.92, 19.46], [-8.02, 1.97, 19.5], [-9.15, 4.48, 20.23], [-9.15, 7.36, 20.23], [-6.47, 3.38, 20.87], [-6.45, 0.49, 20.91], [-10.71, 5.95, 21.6], [-8.85, 1.96, 21.76], [-8.13, 0.01, 21.99], [-8.12, 3.94, 21.96], [-7.42, 5.91, 22.34], [-5.53, 1.94, 22.33], [-9.85, 4.4, 23.03], [-9.8, 7.42, 23.16], [-7.04, 3.32, 23.67], [-7.04, 0.48, 23.78], [-8.11, 6.02, 24.48], [-10.51, 2.05, 25.26], [-10.83, 7.81, 24.95], [-10.76, 4.15, 24.83], [-6.07, 5.86, 25.37], [-8.21, 2.03, 25.1], [-8.87, 4.29, 25.61], [-8.86, 7.7, 25.78], [-1.46, 4.95, 39.16], [-10.42, 7.69, 39.16], [-9.55, 5.0, 37.42], [-0.52, 2.38, 37.68], [-10.42, 7.67, 35.88], [-1.46, 4.97, 35.88], [-0.52, 2.38, 34.18], [-9.55, 5.01, 34.18], [-1.46, 5.0, 32.5], [-10.48, 7.63, 32.55], [-9.59, 4.96, 30.94], [-0.6, 2.39, 30.84], [-10.43, 7.58, 29.4], [-1.5, 4.96, 28.9], [-0.24, 2.16, 27.66], [-9.49, 4.84, 27.76], [-5.08, 7.58, 39.16], [-3.2, 2.43, 39.16], [-2.33, 7.63, 37.42], [-4.14, 5.01, 37.68], [-3.2, 2.41, 35.88], [-5.07, 7.6, 35.88], [-4.13, 5.01, 34.18], [-2.33, 7.64, 34.18], [-5.02, 7.62, 32.52], [-3.21, 2.38, 32.51], [-2.36, 7.63, 30.85], [-4.08, 4.97, 30.77], [-3.26, 2.44, 28.82], [-5.06, 7.82, 29.21], [-4.42, 5.44, 27.29], [-2.11, 7.73, 27.54], [-8.69, 2.32, 39.16], [-6.81, 5.06, 39.16], [-5.94, 2.37, 37.42], [-7.75, 7.63, 37.68], [-6.81, 5.04, 35.88], [-8.68, 2.34, 35.88], [-7.74, 7.64, 34.18], [-5.94, 2.38, 34.18], [-8.67, 2.35, 32.52], [-6.83, 5.0, 32.53], [-5.89, 2.39, 30.96], [-7.73, 7.62, 30.96], [-6.81, 5.0, 29.28], [-8.52, 2.35, 29.28], [-7.85, 7.59, 27.74], [-6.06, 2.39, 27.53]], "relaxed_positions_A": [[-1.98, 3.81, 6.92], [-1.98, 0.14, 6.92], [-2.62, 5.92, 7.59], [-4.84, 1.97, 7.37], [-5.59, 0.12, 7.78], [-5.59, 3.83, 7.78], [-0.51, 5.92, 7.93], [-2.76, 1.98, 7.93], [-3.84, 4.49, 8.88], [-3.84, 7.35, 8.88], [-1.02, 3.44, 9.52], [-1.02, 0.51, 9.52], [-5.27, 5.92, 10.19], [-3.43, 1.97, 10.2], [-2.74, 0.02, 10.56], [-2.74, 3.92, 10.56], [-2.03, 5.92, 10.81], [-0.11, 1.97, 10.95], [-4.37, 4.48, 11.71], [-4.37, 7.35, 11.71], [-1.68, 3.41, 12.32], [-1.68, 0.53, 12.32], [-2.81, 5.92, 13.05], [-4.71, 1.97, 13.09], [-5.42, 0.0, 13.42], [-5.42, 3.94, 13.42], [-0.7, 5.92, 13.74], [-2.61, 1.97, 13.78], [-3.73, 4.48, 14.52], [-3.73, 7.36, 14.52], [-1.03, 3.41, 15.17], [-1.03, 0.53, 15.17], [-5.31, 5.92, 15.91], [-3.41, 1.97, 15.95], [-2.71, 0.0, 16.28], [-2.71, 3.94, 16.28], [-2.01, 5.92, 16.6], [-0.1, 1.97, 16.64], [-4.39, 4.48, 17.38], [-4.39, 7.36, 17.38], [-1.68, 3.41, 18.03], [-1.68, 0.53, 18.03], [-2.81, 5.92, 18.77], [-4.71, 1.97, 18.81], [-5.42, 0.0, 19.13], [-5.42, 3.94, 19.13], [-0.7, 5.92, 19.46], [-2.61, 1.97, 19.5], [-3.73, 4.48, 20.23], [-3.73, 7.36, 20.23], [-1.07, 3.36, 20.83], [-1.01, 0.54, 20.89], [-5.31, 5.95, 21.61], [-3.39, 1.97, 21.67], [-2.68, 0.02, 22.0], [-2.71, 3.94, 21.94], [-2.0, 5.93, 22.22], [-0.16, 2.02, 22.36], [-4.4, 4.46, 23.01], [-4.35, 7.33, 23.12], [-1.62, 3.5, 23.71], [-1.6, 0.62, 23.75], [-2.74, 5.85, 24.37], [-4.63, 1.9, 24.47], [-5.28, 7.84, 24.92], [-5.38, 3.93, 24.74], [-0.65, 5.97, 25.0], [-2.62, 2.15, 25.15], [-3.57, 4.26, 25.65], [-3.69, 7.11, 25.93], [-7.4, 3.81, 6.92], [-7.4, 0.14, 6.92], [-8.04, 5.92, 7.59], [-10.26, 1.97, 7.37], [-0.17, 0.12, 7.78], [-0.17, 3.83, 7.78], [-5.92, 5.92, 7.93], [-8.18, 1.98, 7.93], [-9.26, 4.49, 8.88], [-9.26, 7.35, 8.88], [-6.43, 3.44, 9.52], [-6.43, 0.51, 9.52], [-10.69, 5.92, 10.19], [-8.84, 1.97, 10.2], [-8.16, 0.02, 10.56], [-8.16, 3.92, 10.56], [-7.45, 5.92, 10.81], [-5.53, 1.97, 10.95], [-9.79, 4.48, 11.71], [-9.79, 7.35, 11.71], [-7.1, 3.41, 12.32], [-7.1, 0.53, 12.32], [-8.23, 5.92, 13.05], [-10.13, 1.97, 13.09], [0.0, 0.0, 13.42], [0.0, 3.94, 13.42], [-6.12, 5.92, 13.74], [-8.02, 1.97, 13.78], [-9.15, 4.48, 14.52], [-9.15, 7.36, 14.52], [-6.44, 3.41, 15.17], [-6.44, 0.53, 15.17], [-10.73, 5.92, 15.91], [-8.83, 1.97, 15.95], [-8.13, 0.0, 16.28], [-8.13, 3.94, 16.28], [-7.42, 5.92, 16.6], [-5.52, 1.97, 16.64], [-9.81, 4.48, 17.38], [-9.81, 7.36, 17.38], [-7.1, 3.41, 18.03], [-7.1, 0.53, 18.03], [-8.23, 5.92, 18.77], [-10.13, 1.97, 18.81], [0.0, 0.0, 19.13], [0.0, 3.94, 19.13], [-6.12, 5.92, 19.46], [-8.02, 1.97, 19.5], [-9.15, 4.48, 20.23], [-9.15, 7.36, 20.23], [-6.48, 3.36, 20.84], [-6.45, 0.48, 20.89], [-10.7, 5.95, 21.63], [-8.84, 1.95, 21.73], [-8.13, 0.01, 22.01], [-8.11, 3.92, 21.99], [-7.45, 5.89, 22.35], [-5.52, 1.91, 22.35], [-9.94, 4.26, 22.92], [-9.81, 7.47, 23.16], [-6.96, 3.26, 23.62], [-7.01, 0.46, 23.77], [-8.03, 6.1, 24.54], [-10.6, 2.09, 25.37], [-10.83, 7.84, 25.0], [-10.72, 4.16, 24.82], [-6.0, 5.85, 25.29], [-8.19, 2.07, 25.11], [-8.81, 4.27, 25.4], [-8.83, 7.79, 25.79], [-1.51, 4.98, 39.07], [-10.47, 7.72, 39.07], [-9.6, 5.03, 37.33], [-0.57, 2.4, 37.59], [-10.47, 7.7, 35.79], [-1.5, 5.0, 35.79], [-0.57, 2.41, 34.09], [-9.6, 5.04, 34.09], [-1.52, 5.02, 32.43], [-10.52, 7.68, 32.48], [-9.62, 5.01, 30.96], [-0.62, 2.43, 30.79], [-10.49, 7.58, 29.35], [-1.5, 4.98, 28.89], [-0.27, 2.2, 27.63], [-9.55, 4.94, 27.73], [-5.12, 7.61, 39.07], [-3.25, 2.46, 39.07], [-2.38, 7.66, 37.33], [-4.18, 5.03, 37.59], [-3.25, 2.44, 35.79], [-5.12, 7.63, 35.79], [-4.18, 5.04, 34.09], [-2.38, 7.67, 34.09], [-5.07, 7.65, 32.43], [-3.25, 2.44, 32.41], [-2.4, 7.65, 30.79], [-4.16, 5.01, 30.69], [-3.3, 2.46, 28.83], [-5.1, 7.81, 29.15], [-4.37, 5.42, 27.3], [-2.11, 7.74, 27.57], [-8.74, 2.35, 39.07], [-6.86, 5.09, 39.07], [-5.99, 2.4, 37.33], [-7.79, 7.66, 37.59], [-6.86, 5.07, 35.79], [-8.73, 2.37, 35.79], [-7.79, 7.67, 34.09], [-5.99, 2.41, 34.09], [-8.71, 2.39, 32.46], [-6.84, 5.05, 32.44], [-5.95, 2.44, 30.87], [-7.76, 7.64, 30.88], [-6.89, 5.05, 29.16], [-8.57, 2.45, 29.21], [-7.96, 7.68, 27.74], [-6.05, 2.42, 27.48]], "largest_force_eV_per_A": 0.015}, "run_times": ["structure search with the learned potential PET-MAD and D3 (188 atoms): 302 s on 16 vCPUs (AMD EPYC).", "r²SCAN+rVV10 potentials and edges of a bulk crystal in our DFT code (20 atoms): 13 s on 16 vCPUs (AMD EPYC).", "HSE06 band edges of a bulk crystal in our DFT code (20 atoms): 14 s on 60 vCPUs (AMD EPYC).", "r²SCAN+rVV10 relaxation of a slab in our DFT code, 5 runs (48 to 188 atoms): 74 to 698 s each on 16 vCPUs (AMD EPYC, Intel Xeon).", "r²SCAN+rVV10 single point of a slab in our DFT code, 2 runs (188 atoms): 220 to 256 s each on 60 vCPUs (AMD EPYC).", "r²SCAN+rVV10 single point of a slab in our DFT code, 3 runs (48 to 140 atoms): 25 to 96 s each on 16 vCPUs (AMD EPYC, Intel Xeon)."]}